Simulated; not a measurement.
{"reaction": "WO2Cl2 + CH3OH → WO(CH3O)(OH)Cl2", "what": "Addition in the gas: the H–CH3O bond of CH3OH adds across W=O, with CH3O going to W.", "about": "One reaction of two uncharged molecules in the gas. The first is a precursor for atomic layer or chemical vapour deposition, a fragment of one or the product of its earlier exchanges, and the other a co-reactant, etchant, by-product or radical that it may meet. Such reactions run where doses overlap, and are only analogues of those on a surface. The reaction was listed by rule, so the same pair may react faster in another way, and its molecules may never have been made. Each is taken as a monomer, though some, such as BH3 and many of Al's, dimerise. Formulas show which atoms are joined, and no multiple bonds.", "method": {"program": "PySCF 2.15.1, in Gaussian basis sets with density fitting. Elements beyond Kr have scalar-relativistic core potentials, and lighter ones no relativity.", "search": "The learned potential OrbMol-v2 searched each molecule's shapes, conformers and spins. It sought the path from random guesses with the bonds half made, and by drawing the free molecules together, and followed each saddle down on both sides. Isomers of one complex are taken to interconvert freely.", "structures": "The lowest few forms of each molecule and the lowest path's saddles were relaxed in ωB97X-D3(BJ), in def2-TZVP with def2-SVP on C and H. So were that path's intermediates, and the reactants' complex and the deepest one where the potential binds them by over 34 kJ/mol, in one whole spin. That functional also gave the harmonic vibrations (by finite differences), the dipoles, the Mayer bond orders and the Hirshfeld charges, whose free atoms are spherical, spin-restricted Hartree–Fock ones.", "energies": "Single points on those structures in def2-TZVPD, with no counterpoise correction. ωB97M-V is the main method, and each molecule has the spin that is lowest in it. Open shells are unrestricted, and so is a singlet saddle, pair's complex or molecule with a partly filled d shell, where ωB97X-D3(BJ) finds that lower. Those states were tested for stability only in that functional, from which the others start. The d⁰ molecules of Cr, Ru and Os were tested too, unless a doubt says otherwise, but are taken as open shells only where all four functionals prefer that by 8 kJ/mol or more, since exact exchange favours it. Other singlet molecules are restricted and untested. r²SCAN has no exact exchange, and usually puts barriers too low. Spin–orbit coupling is left out, but for the levels of free O, OH and halogen atoms, which are from separate first-order PBE0 runs in our DFT code.", "CCSD(T)": "On restricted Hartree–Fock orbitals with a frozen core, in def2-TZVPP, plus MP2's change on going to def2-QZVPP. It isn't extrapolated to a complete basis. Transition metals' outer s and p shells, and the d shells of Ga to Br and In to I, are correlated in these valence bases with no counterpoise correction, which overbinds their saddles and complexes (by up to 26 kJ/mol, or 39%, in a few tests in MP2).", "thermal_terms": "Ideal gases at 1 bar, of rigid rotors with unscaled harmonic vibrations, each in one conformer. The entropy of modes under about 100 cm⁻¹ is damped by Grimme's formula. All the methods share these terms.", "rates": "Transition-state theory from the free reactants over each saddle, with Eckart's tunnelling. That is in series with their meeting, as hard spheres 5 Å across, and with the products' parting, by detailed balance with such a meeting (or for a single product, with its falling apart at kT/h). They're forward rates, in the limit of high pressure, with any complex in a steady state. An error of 10 kJ/mol changes one eightfold at 300 °C. The shared entropies' error can be tenfold too, and isn't in the spread."}, "known_errors": ["Against measurements on small molecules, ωB97M-V missed three of our five marks. Its reaction enthalpies are off by 7 kJ/mol on average (8%) in 27 cases with no transition metal, which passed, and by 20 (24%) in 14 with one, which missed. Its 16 rates of abstraction are off threefold on average, which passed. Its 12 other rates are off twentyfold, and their changes between like cases by 106%, which missed. The worst are its only two of transition metals: Ti(NMe2)4 with NH3 is ten million times too slow, for no known reason, and Fe(CO)4 with H2, which changes spin, 20,000 times too fast. Its 20 activation energies are off by 7 kJ/mol (42%), which missed. In that order CCSD(T), which lacks that Ti case, is off by 6%, 16%, elevenfold, eightfold and 21%. Four more cases have no calculated rate. Nearly all the rates are of silanes and germanes, and none is of Mo, W, Ru, Rh or Ir, nor of an exchange between centres, a silylation, an addition to an oxo or a transfer of O.", "In 47 random cases with a rate, most of them small, a separate search from other random starts gave one over ten times higher in 1 (2%), by 300,000 times, and over ten times lower in 2.", "DFT refines only the potential's lowest saddle for a stage, unless that fails. "], "molecules": {"WO2Cl2": {"spin": "singlet", "charges_e": ["W +0.78"], "dipole_D": 1.84, "symmetry_number": 2}, "CH3OH": {"spin": "singlet", "reacting_bonds": ["H–O 0.96 Å, order 0.98"], "dipole_D": 1.78, "symmetry_number": 1}, "WO(CH3O)(OH)Cl2": {"spin": "singlet", "reacting_bonds": ["W–O 1.85 Å, order 1.21", "H–O 0.96 Å, order 0.93"], "charges_e": ["W +0.78"], "dipole_D": 3.28, "symmetry_number": 1}}, "the_parted_bond_in_the_product": "H–O 4.22 Å, order 0.00", "reaction_enthalpy_at_298_K_kJ_mol": {"ωB97M-V": -69.1, "PW6B95-D3(BJ)": -67.9, "PBE0-D3(BJ)": -69.9, "r²SCAN-D4": -76.8, "CCSD(T)": -56.1, "range": "20.7 kJ/mol, 30% of their mean size", "signs": "agree"}, "of_which_zero_point_kJ_mol": 3.7, "reaction_entropy_at_298_K_J_mol_K": -161.4, "ωB97M-V_reaction_free_energy_at_1_bar_kJ_mol": {"100 °C": -8.4, "200 °C": 8.3, "300 °C": 24.7, "400 °C": 40.9}, "paths": [{"whole_spin": "singlet", "tries": 192, "path": "The lowest found. A lower one may exist.", "stages": [{"saddle_between": "the reactants' complex and the product, by descents in DFT", "imaginary_mode_cm-1": "1528i", "enthalpy_over_the_free_reactants_at_298_K_kJ_mol": {"ωB97M-V": 36.3, "PW6B95-D3(BJ)": 35.8, "PBE0-D3(BJ)": 29.9, "r²SCAN-D4": 21.0, "CCSD(T)": 41.7, "range": "20.7 kJ/mol, 63% of their mean size", "signs": "agree"}, "of_which_zero_point_kJ_mol": -5.8, "entropy_at_298_K_J_mol_K": -165.6, "parting": ["H–O 1.24 Å, order 0.41"], "forming": ["W–O 2.09 Å, order 0.62", "H–O 1.21 Å, order 0.48"], "charge_on_the_first_reactants_atoms_e": -0.07, "structure_Å": "W 0.00 0.00 0.00; Cl -0.62 1.96 1.03; Cl 2.08 0.71 -0.50; O 0.21 -1.11 1.24; O -0.33 -0.94 -1.50; C -3.18 0.79 -0.26; H -4.04 0.29 -0.74; H -3.05 1.79 -0.70; H -3.38 0.89 0.81; O -2.04 -0.02 -0.47; H -1.49 -0.61 -1.41"}], "lowest_complexes_found": [{"what": "the reactants' complex", "enthalpy_over_the_free_reactants_at_298_K_kJ_mol": {"ωB97M-V": -53.7, "PW6B95-D3(BJ)": -48.3, "PBE0-D3(BJ)": -47.9, "r²SCAN-D4": -52.5, "range": "5.8 kJ/mol, 11% of their mean size", "signs": "agree"}, "entropy_at_298_K_J_mol_K": -157.1, "parting": ["H–O 0.97 Å, order 0.94"], "forming": ["W–O 2.25 Å, order 0.34", "H–O 3.13 Å, order 0.00"], "charge_on_the_first_reactants_atoms_e": -0.26}]}], "rates": {"°C": [100, 200, 300, 400], "log10_rate_constant_cm3_per_molecule_and_s": {"ωB97M-V": [-19.5, -18.5, -17.8, -17.3], "PW6B95-D3(BJ)": [-19.4, -18.5, -17.8, -17.3], "PBE0-D3(BJ)": [-18.6, -17.8, -17.3, -16.8], "r²SCAN-D4": [-17.4, -16.9, -16.5, -16.1], "CCSD(T)": [-20.2, -19.1, -18.3, -17.7], "range": [2.8, 2.2, 1.8, 1.6]}, "ωB97M-V_log10_chance_per_collision": [-10.1, -9.2, -8.6, -8.1], "ωB97M-V_limited_at_300_°C_by": "a saddle", "ωB97M-V_tunnelling_factor_at_the_highest_saddle": [5.3, 2.7, 1.9, 1.6]}, "doubts": ["A single product has to lose its energy in collisions, so at a reactor's low pressure the rate can be far lower, or the product may fall apart in another way."], "run_times": ["search over shapes, conformers and spins, with the learned potential OrbMol-v2, 3 runs (5 to 11 atoms): 12 to 56 s each on 4 vCPUs (AMD EPYC, Intel Xeon).", "ωB97X-D3(BJ) relaxations and vibrations, and single points in four functionals, in PySCF, 2 runs (5 to 11 atoms): 180 to 1,072 s each on 8 vCPUs (AMD EPYC, Intel Xeon).", "ωB97X-D3(BJ) relaxations and vibrations, and single points in four functionals, in PySCF (6 atoms): 31 s on 4 vCPUs (AMD EPYC).", "search for a reaction's path, with the learned potential OrbMol-v2, 2 runs (11 atoms): 135 to 409 s each on 16 vCPUs (AMD EPYC, Intel Xeon).", "ωB97X-D3(BJ) saddle search and vibrations, and single points in four functionals, in PySCF (11 atoms): 1,235 s on 8 vCPUs (AMD EPYC).", "ωB97X-D3(BJ) relaxation of a complex, its vibrations, and single points in four functionals, in PySCF (11 atoms): 796 s on 8 vCPUs (Intel Xeon).", "CCSD(T) in a triple-zeta basis, and MP2 in that and a quadruple-zeta one, in PySCF, 2 runs (11 atoms): 1,831 to 1,919 s each on 16 vCPUs (AMD EPYC, Intel Xeon).", "CCSD(T) in a triple-zeta basis, and MP2 in that and a quadruple-zeta one, in PySCF (5 atoms): 248 s on 8 vCPUs (AMD EPYC).", "CCSD(T) in a triple-zeta basis, and MP2 in that and a quadruple-zeta one, in PySCF (6 atoms): 21 s on 4 vCPUs (AMD EPYC)."]}